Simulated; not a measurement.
{"formula": "Fr2CdSn", "space_group": "Cmcm", "property": "Bader charges", "method": {"name": "r²SCAN, with Bader's analysis of the density", "program": "our DFT code", "known_error": "In our tests on over 100 crystals, our DFT code's and VASP's mean charges of an element differed by 0.01 e in the median, and by about 0.3 e at most, in perchlorates, where our DFT code's match a calculation with all the electrons."}, "notes": ["A Bader charge is not an oxidation state: in a salt it's usually smaller, and in an alloy it also counts how the atoms share the space.", "Our own script averages the atoms' charges, and gives any maximum of the density on a bond between two like atoms of a non-metal or metalloid to those atoms.", "The values leave out spin–orbit coupling.", "The remaining notes are on the crystal's structure and ground state.", "Rough estimates, from structures that learned potentials relaxed, put some other structures of this formula higher, and DFT didn't calculate them.", "Nearly all the compounds of Fr from which the hull is built are copies of like elements' compounds, so a missing competing phase is likelier than usual."], "caution": "The crystal's structure or ground state is in some doubt; see the notes after the results.", "values": {"mean_charges_e": {"Fr": 0.65, "Cd": -0.29, "Sn": -1.0}, "mean_basin_volumes_Å3": {"Fr": 50.3, "Cd": 40.2, "Sn": 54.7}}, "structure": {"cell": {"a": 12.312, "b": 8.844, "c": 7.181}, "sites": [["Fr", "8g", 0.1685, 0.3497, 0.25], ["Cd", "4a", 0, 0, 0], ["Sn", "4c", 0, 0.7608, 0.25]], "relaxed_in": "r²SCAN", "starting_structure": "a guess, made by putting other elements into another crystal's structure, with its cell estimated from like compounds, by learned potentials and a fit to DFT's volumes"}, "ground_state": {"method": "r²SCAN", "program": "our DFT code", "energy_above_hull_meV_per_atom": 0, "magnetic_order": "none"}, "notes_on_the_results": {"notes": ["The remaining notes are on the crystal's structure and ground state.", "In r²SCAN, a gap as narrow as this crystal's is often half the real one, or less."]}, "run_times": {"this_property": ["Our DFT code, r²SCAN single point with Bader charges (8 atoms, 96 k-points): 69 s on 4 vCPUs (Intel Xeon)."]}}